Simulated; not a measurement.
{"series": "Thermal ALD on Ir(100) with HCOOH", "what_changes": "the metal's precursor", "about": "These values are gathered from the members' own records, and the series may have further members that aren't given here. A pair of members is compared in the methods that have both. The methods disagree on it if two put it in opposite orders, each by more than any stated margin, and it's otherwise too close to tell if one is within that margin. Signs are counted likewise. A percentage is null where the mean size is within the margin. Agreement between methods doesn't show that they're right.", "quantities": [{"quantity": "the lowest temperature at which the film grows, limited or not, in K", "methods_and_checks": ["Our own mean-field simulations of thermal ALD on one face of the film, every 25 °C from 50 to 650 °C, with rate constants from plane-wave DFT: rev-vdW-DF2's structures and vibrations, and each functional's single points. Doses are 10 Pa of the precursor for 2 s and 100 Pa of each co-reactant for 10 s. optB88-vdW is close kin to rev-vdW-DF2, and RPBE has no dispersion, which can give a molecule a false barrier to landing. The model has only the film's own surface and buries free carbon only where a quantity says so, so it can miss the decomposition that ends a real window. It assumes that by-products never return, so that an uphill cycle can run, that a dose of Si or B limits itself, and that just one layer of a compound film can react in a cycle, and mixes freely. It also assumes that H and a co-reactant's own species don't crowd the precursor's, though in DFT's layers they do. Many windows rest on that, so a note gives rev-vdW-DF2's value with shared crowding where it differs. Each cycle has its own list of steps, whose choice can change a carbon-bearing precursor's growth hundreds of times, and decide whether there is any. A full layer can jam, since a step's products need their whole size in it, which can give a false lack of growth. Growth can be very sensitive to those sizes: making one residue 7% smaller cut one cycle's a hundredfold, and giving fragments that differ only in H their own sizes, in place of one, moved some onsets by over 200 K, in several functionals alike. Growth counts as the film's where it's near its composition, the precursor doesn't go on depositing with its residues, and no one foreign solid stays favoured, with over one atom a nm² of its foreign elements on the face, through all the doses (in unlimited growth, the precursor's) of the last cycle, or of most of the last ones where they swing. One usually is after some dose, so a real film may be impure. Growth doesn't count as self-limited where a longer dose of the precursor, or of a co-reactant with Al or Zn, was found to raise the deposit steeply, to several layers. All four functionals put every checked deposition from a halide, a carbonyl or RuO4 too far uphill, by about half of its enthalpy's mean size, so a lack of growth, or etching, may be false even where they agree. This model missed our pass mark against published processes (70% of each outcome right, and temperatures within 50 K, better than guessing their median and 75% in order). So did an earlier version, whose cases guided its changes. It ran at its own doses, on flat faces, and is fitted to no case, but wasn't built blind to any. Growth counted, self-limited or not, at any temperature that the paper tried, unless one foreign solid stayed favoured. The figures are rev-vdW-DF2's. Its new cases are too few for a pass. Of 6 processes that grew the metal, it grew it in 3, but all of those are just old cases with one more dose. In 6 that grew an oxide or a nitride, it grew no metal, but nothing else either. For 7 precursors, its temperatures of decomposition were a mean 219 K from the published ones (42% of the absolute temperature; +162 K with its sign), or 120 K (23%; +40 K) if their carbon can become graphite, against 85 K for guessing their median. Many of the published ones are only upper bounds, and one is disputed. On the old cases, which are no test of the changes, it grew the metal in 19 of the 24 that did (RPBE in 4, and rev-vdW-DF2 in 2 if every adsorbate crowds every other), and wrongly in 3 of the 11 that didn't. It was off by 78 K (16%; +58 K) in 18 lowest reported temperatures of growth, against 47 K for guessing, and by 267 K (50%; +255 K) in 8 of decomposition, or 126 K (24%; +37 K) with graphite, against 86 K. Temperatures outside 50 to 650 °C count as those ends, and without graphite 9 of the 15 precursors didn't decompose below 650 °C. Most of the processes that grew the metal burn the ligands of Ru, Rh or Ir, and none confirms the model's growth from a chloride, or of a silicide or an aluminide. The model also missed our pass mark on published processes for Co, Cu, Ni, Pt, W and four nitrides, with no silicide or aluminide among them. They were listed beforehand, but the model was then changed after runs on closely related cycles, and a few weren't calculated. In rev-vdW-DF2 it grew the metal in 13 of 15 that did (7 if every adsorbate crowds every other, and 4 in RPBE), though two of those were only a Cu precursor's own decomposition. The count stayed at 13 until more of nitrogen's steps were added, which made it 14, but that came after these results had been seen, so the gain is no test. It grew the metal in just 2 of 12 more that had been set aside as poorer tests. It grew a conducting nitride in 2 of 10 that did, and only from 450 °C. Of 28 that gave an oxide, another nitride or nothing, it wrongly grew the conductor in 11 (4 with that crowding), and nothing in 14. With O₂ or O₃ as the only co-reactant, all 12 processes of Co, Cu, Ni and W really gave oxides, but it gave the metal in 7. It was off by a mean 122 K (23% of the absolute temperature; +89 K with its sign) in 11 lowest reported temperatures of growth, most of all on the nitrides, against 79 K for guessing their median. In 11 temperatures of decomposition, many only bounds and none on Cu or Ni, it was off by 264 K (51%; +264 K), or 135 K (26%; +84 K) with graphite, against 66 K. Those figures count as 650 °C the 2 that didn't grow below that, and the 7 that didn't decompose (1 with graphite)."], "members": [{"member": "Ir(C2H4)2(acac)", "note": "With shared crowding, 873 K. The cycles already deposit from 523 K in rev-vdW-DF2 (solid C), 573 K in r²SCAN+rVV10 (solid C) and 523 K in optB88-vdW (solid C), and only the favouring of that solid keeps this from counting. How much of it would form wasn't calculated. As the precursor lands, a ligand already lets go of much of its hold on the metal, so its binding includes that, and its first barriers aren't those of the whole molecule. Whether a search finds such a form is partly chance, and can make similar precursors' binding differ by over 2 eV. The precursor's carbon has no sink in the model's main runs, so any that stays shuts the face, and limits the growth by assumption. A lack of deposition by the precursor alone, or a window's upper end, is therefore no sign that it's stable. In the other limit, if its carbon can also become graphite with no barrier, which may be too easy, the precursor alone first goes on depositing at 175 °C in rev-vdW-DF2. Only bare C atoms and chains become graphite, so any other fragments can jam the face, and delay that by over 100 K. At 250 to 275 and 400 °C in rev-vdW-DF2 the cycles don't settle, but swing, and their mean is given. Such swings need the model's uniform layer, and may not be real.", "r²SCAN+rVV10": 898.0, "RPBE": 573.0}, {"member": "Ir(C2H4)2Cp", "note": "None up to 923 K in RPBE. With shared crowding, 898 K. The cycles already deposit from 573 K in rev-vdW-DF2 (solid C), 623 K in r²SCAN+rVV10 (solid C) and 573 K in optB88-vdW (solid C), and only the favouring of that solid keeps this from counting. How much of it would form wasn't calculated. The precursor's carbon has no sink in the model's main runs, so any that stays shuts the face, and limits the growth by assumption. A lack of deposition by the precursor alone, or a window's upper end, is therefore no sign that it's stable. In the other limit, if its carbon can also become graphite with no barrier, which may be too easy, the precursor alone first goes on depositing at 250 °C in rev-vdW-DF2. Only bare C atoms and chains become graphite, so any other fragments can jam the face, and delay that by over 100 K. At 350 °C in r²SCAN+rVV10 the cycles don't settle, but swing, and their mean is given. Such swings need the model's uniform layer, and may not be real.", "r²SCAN+rVV10": 898.0}, {"member": "Ir(CH2CHCH2)(CO)3", "note": "None up to 923 K in rev-vdW-DF2, r²SCAN+rVV10 and optB88-vdW. The cycles already deposit from 523 K in rev-vdW-DF2 (solid C), 548 K in r²SCAN+rVV10 (solid C), 473 K in optB88-vdW (solid C) and 748 K in RPBE (solid C), and only the favouring of that solid keeps this from counting. How much of it would form wasn't calculated. As the precursor lands, a ligand already lets go of much of its hold on the metal, so its binding includes that, and its first barriers aren't those of the whole molecule. Whether a search finds such a form is partly chance, and can make similar precursors' binding differ by over 2 eV. The precursor's carbon has no sink in the model's main runs, so any that stays shuts the face, and limits the growth by assumption. A lack of deposition by the precursor alone, or a window's upper end, is therefore no sign that it's stable. In the other limit, if its carbon can also become graphite with no barrier, which may be too easy, the precursor alone first goes on depositing at 175 °C in rev-vdW-DF2. Only bare C atoms and chains become graphite, so any other fragments can jam the face, and delay that by over 100 K. At 525 °C in RPBE the cycles don't settle, but swing, and their mean is given. Such swings need the model's uniform layer, and may not be real."}, {"member": "Ir(CH2CHCH2)3", "note": "With shared crowding, 873 K. The cycles already deposit from 523 K in rev-vdW-DF2 (solid C), 573 K in r²SCAN+rVV10 (solid C) and 498 K in optB88-vdW (solid C), and only the favouring of that solid keeps this from counting. How much of it would form wasn't calculated. The precursor's carbon has no sink in the model's main runs, so any that stays shuts the face, and limits the growth by assumption. A lack of deposition by the precursor alone, or a window's upper end, is therefore no sign that it's stable. In the other limit, if its carbon can also become graphite with no barrier, which may be too easy, the precursor alone first goes on depositing at 150 °C in rev-vdW-DF2. Only bare C atoms and chains become graphite, so any other fragments can jam the face, and delay that by over 100 K.", "r²SCAN+rVV10": 898.0, "RPBE": 723.0}, {"member": "Ir(CH2CHCHCH2)Cp", "note": "None up to 923 K in optB88-vdW and RPBE. With shared crowding, none. The cycles already deposit from 573 K in rev-vdW-DF2 (solid C), 623 K in r²SCAN+rVV10 (solid C) and 573 K in optB88-vdW (solid C), and only the favouring of that solid keeps this from counting. How much of it would form wasn't calculated. The precursor's carbon has no sink in the model's main runs, so any that stays shuts the face, and limits the growth by assumption. A lack of deposition by the precursor alone, or a window's upper end, is therefore no sign that it's stable. In the other limit, if its carbon can also become graphite with no barrier, which may be too easy, the precursor alone first goes on depositing at 225 °C in rev-vdW-DF2. Only bare C atoms and chains become graphite, so any other fragments can jam the face, and delay that by over 100 K. At 300 and 375 °C in rev-vdW-DF2; 350 °C in r²SCAN+rVV10; 300 °C in optB88-vdW the cycles don't settle, but swing, and their mean is given. Such swings need the model's uniform layer, and may not be real.", "r²SCAN+rVV10": 898.0}, {"member": "Ir(EtCp)(chd)", "note": "None up to 923 K in RPBE. With shared crowding, none. The cycles already deposit from 573 K in rev-vdW-DF2 (solid C), 723 K in r²SCAN+rVV10 (solid C) and 573 K in optB88-vdW (solid C), and only the favouring of that solid keeps this from counting. How much of it would form wasn't calculated. The precursor's carbon has no sink in the model's main runs, so any that stays shuts the face, and limits the growth by assumption. A lack of deposition by the precursor alone, or a window's upper end, is therefore no sign that it's stable. In the other limit, if its carbon can also become graphite with no barrier, which may be too easy, the precursor alone first goes on depositing at 300 °C in rev-vdW-DF2. Only bare C atoms and chains become graphite, so any other fragments can jam the face, and delay that by over 100 K. At 325 °C in optB88-vdW the cycles don't settle, but swing, and their mean is given. Such swings need the model's uniform layer, and may not be real.", "r²SCAN+rVV10": 898.0}, {"member": "Ir(EtCp)(cod)", "note": "None up to 923 K in RPBE. With shared crowding, 923 K. How much of it would form wasn't calculated. The precursor's carbon has no sink in the model's main runs, so any that stays shuts the face, and limits the growth by assumption. A lack of deposition by the precursor alone, or a window's upper end, is therefore no sign that it's stable. In the other limit, if its carbon can also become graphite with no barrier, which may be too easy, the precursor alone first goes on depositing at 325 °C in rev-vdW-DF2. Only bare C atoms and chains become graphite, so any other fragments can jam the face, and delay that by over 100 K. At 325 °C in optB88-vdW the cycles don't settle, but swing, and their mean is given. Such swings need the model's uniform layer, and may not be real.", "r²SCAN+rVV10": 898.0}, {"member": "Ir(MeCp)(chd)", "note": "With shared crowding, none. How much of it would form wasn't calculated. As the precursor lands, a ligand already lets go of much of its hold on the metal, so its binding includes that, and its first barriers aren't those of the whole molecule. Whether a search finds such a form is partly chance, and can make similar precursors' binding differ by over 2 eV. The precursor's carbon has no sink in the model's main runs, so any that stays shuts the face, and limits the growth by assumption. A lack of deposition by the precursor alone, or a window's upper end, is therefore no sign that it's stable. In the other limit, if its carbon can also become graphite with no barrier, which may be too easy, the precursor alone first goes on depositing at 325 °C in rev-vdW-DF2. Only bare C atoms and chains become graphite, so any other fragments can jam the face, and delay that by over 100 K. At 175 and 350 °C in optB88-vdW the cycles don't settle, but swing, and their mean is given. Such swings need the model's uniform layer, and may not be real.", "r²SCAN+rVV10": 898.0, "RPBE": 573.0}, {"member": "Ir(MeCp)(cod)", "note": "None up to 923 K in RPBE. With shared crowding, none. The cycles already deposit from 573 K in rev-vdW-DF2 (solid C), 648 K in r²SCAN+rVV10 (solid C) and 573 K in optB88-vdW (solid C), and only the favouring of that solid keeps this from counting. How much of it would form wasn't calculated. The precursor's carbon has no sink in the model's main runs, so any that stays shuts the face, and limits the growth by assumption. A lack of deposition by the precursor alone, or a window's upper end, is therefore no sign that it's stable. In the other limit, if its carbon can also become graphite with no barrier, which may be too easy, the precursor alone first goes on depositing at 325 °C in rev-vdW-DF2. Only bare C atoms and chains become graphite, so any other fragments can jam the face, and delay that by over 100 K. At 350 °C in r²SCAN+rVV10; 325 °C in optB88-vdW the cycles don't settle, but swing, and their mean is given. Such swings need the model's uniform layer, and may not be real.", "r²SCAN+rVV10": 898.0}, {"member": "Ir(acac)(CO)2", "note": "With shared crowding, 848 K. The cycles already deposit from 523 K in rev-vdW-DF2 (solid C), 548 K in r²SCAN+rVV10 (solid C) and 523 K in optB88-vdW (solid C), and only the favouring of that solid keeps this from counting. How much of it would form wasn't calculated. The precursor's carbon has no sink in the model's main runs, so any that stays shuts the face, and limits the growth by assumption. A lack of deposition by the precursor alone, or a window's upper end, is therefore no sign that it's stable. In the other limit, if its carbon can also become graphite with no barrier, which may be too easy, the precursor alone first goes on depositing at 175 °C in rev-vdW-DF2. Only bare C atoms and chains become graphite, so any other fragments can jam the face, and delay that by over 100 K.", "r²SCAN+rVV10": 898.0, "RPBE": 623.0}, {"member": "Ir(acac)3", "note": "None up to 923 K in RPBE. With shared crowding, 648 K. The cycles already deposit from 573 K in rev-vdW-DF2 (solid C), 623 K in r²SCAN+rVV10 (solid C) and 548 K in optB88-vdW (solid C), and only the favouring of that solid keeps this from counting. How much of it would form wasn't calculated. The precursor's carbon has no sink in the model's main runs, so any that stays shuts the face, and limits the growth by assumption. A lack of deposition by the precursor alone, or a window's upper end, is therefore no sign that it's stable. In the other limit, if its carbon can also become graphite with no barrier, which may be too easy, the precursor alone first goes on depositing at 250 °C in rev-vdW-DF2. Only bare C atoms and chains become graphite, so any other fragments can jam the face, and delay that by over 100 K. Near or below the simulated amounts of C*, DFT's layers rebuild the face or react, so their saturation is unsure, and a real face may go on reacting.", "r²SCAN+rVV10": 898.0}, {"member": "Ir(cod)Cp", "note": "With shared crowding, none. How much of it would form wasn't calculated. The precursor's carbon has no sink in the model's main runs, so any that stays shuts the face, and limits the growth by assumption. A lack of deposition by the precursor alone, or a window's upper end, is therefore no sign that it's stable. In the other limit, if its carbon can also become graphite with no barrier, which may be too easy, the precursor alone first goes on depositing at 300 °C in rev-vdW-DF2. Only bare C atoms and chains become graphite, so any other fragments can jam the face, and delay that by over 100 K. At 375 °C in r²SCAN+rVV10; 325 °C in optB88-vdW the cycles don't settle, but swing, and their mean is given. Such swings need the model's uniform layer, and may not be real.", "r²SCAN+rVV10": 898.0, "RPBE": 898.0}, {"member": "Ir(hfac)(CO)2", "note": "With shared crowding, none. The cycles already deposit from 623 K in rev-vdW-DF2 (solid C), 648 K in r²SCAN+rVV10 (solid C) and 673 K in optB88-vdW (solid C), and only the favouring of that solid keeps this from counting. How much of it would form wasn't calculated. The precursor's carbon has no sink in the model's main runs, so any that stays shuts the face, and limits the growth by assumption. A lack of deposition by the precursor alone, or a window's upper end, is therefore no sign that it's stable. In the other limit, if its carbon can also become graphite with no barrier, which may be too easy, the precursor alone still stops up to 650 °C in rev-vdW-DF2. Other residues, or fragments that don't reach bare C, can still shut the face, so that is no sign of stability either. At 375 °C in optB88-vdW, where no growth is given, Ir starts to deposit within 200 more cycles, though perhaps not as the pure film. A functional was run so long at one temperature at most, so growth may start late at others too.", "r²SCAN+rVV10": 898.0, "RPBE": 623.0}, {"member": "IrCp(CO)2", "note": "With shared crowding, none. The cycles already deposit from 673 K in rev-vdW-DF2 (solid C), 673 K in r²SCAN+rVV10 (solid C) and 623 K in optB88-vdW (solid C), and only the favouring of that solid keeps this from counting. How much of it would form wasn't calculated. As the precursor lands, a ligand already lets go of much of its hold on the metal, so its binding includes that, and its first barriers aren't those of the whole molecule. Whether a search finds such a form is partly chance, and can make similar precursors' binding differ by over 2 eV. The precursor's carbon has no sink in the model's main runs, so any that stays shuts the face, and limits the growth by assumption. A lack of deposition by the precursor alone, or a window's upper end, is therefore no sign that it's stable. In the other limit, if its carbon can also become graphite with no barrier, which may be too easy, the precursor alone first goes on depositing at 250 °C in rev-vdW-DF2. Only bare C atoms and chains become graphite, so any other fragments can jam the face, and delay that by over 100 K. At 350 °C in optB88-vdW the cycles don't settle, but swing, and their mean is given. Such swings need the model's uniform layer, and may not be real.", "rev-vdW-DF2": 848.0, "r²SCAN+rVV10": 898.0, "RPBE": 748.0}, {"member": "IrF6", "note": "None up to 923 K in rev-vdW-DF2, r²SCAN+rVV10, optB88-vdW and RPBE. IrF4 leaves as fast as its vapour pressure in the model allows at 75 °C in r²SCAN+rVV10. That rate is an upper bound, and the pressure can be several powers of ten off, so any etching, onset or end of growth there is unsure."}]}, {"quantity": "the lowest temperature at which the precursor by itself goes on depositing its metal, or a carbide, nitride, oxide or phosphide of it, in K", "methods_and_checks": ["Our own mean-field simulations of thermal ALD on one face of the film, every 25 °C from 50 to 650 °C, with rate constants from plane-wave DFT: rev-vdW-DF2's structures and vibrations, and each functional's single points. Doses are 10 Pa of the precursor for 2 s and 100 Pa of each co-reactant for 10 s. optB88-vdW is close kin to rev-vdW-DF2, and RPBE has no dispersion, which can give a molecule a false barrier to landing. The model has only the film's own surface and buries free carbon only where a quantity says so, so it can miss the decomposition that ends a real window. It assumes that by-products never return, so that an uphill cycle can run, that a dose of Si or B limits itself, and that just one layer of a compound film can react in a cycle, and mixes freely. It also assumes that H and a co-reactant's own species don't crowd the precursor's, though in DFT's layers they do. Many windows rest on that, so a note gives rev-vdW-DF2's value with shared crowding where it differs. Each cycle has its own list of steps, whose choice can change a carbon-bearing precursor's growth hundreds of times, and decide whether there is any. A full layer can jam, since a step's products need their whole size in it, which can give a false lack of growth. Growth can be very sensitive to those sizes: making one residue 7% smaller cut one cycle's a hundredfold, and giving fragments that differ only in H their own sizes, in place of one, moved some onsets by over 200 K, in several functionals alike. Growth counts as the film's where it's near its composition, the precursor doesn't go on depositing with its residues, and no one foreign solid stays favoured, with over one atom a nm² of its foreign elements on the face, through all the doses (in unlimited growth, the precursor's) of the last cycle, or of most of the last ones where they swing. One usually is after some dose, so a real film may be impure. Growth doesn't count as self-limited where a longer dose of the precursor, or of a co-reactant with Al or Zn, was found to raise the deposit steeply, to several layers. All four functionals put every checked deposition from a halide, a carbonyl or RuO4 too far uphill, by about half of its enthalpy's mean size, so a lack of growth, or etching, may be false even where they agree. This model missed our pass mark against published processes (70% of each outcome right, and temperatures within 50 K, better than guessing their median and 75% in order). So did an earlier version, whose cases guided its changes. It ran at its own doses, on flat faces, and is fitted to no case, but wasn't built blind to any. Growth counted, self-limited or not, at any temperature that the paper tried, unless one foreign solid stayed favoured. The figures are rev-vdW-DF2's. Its new cases are too few for a pass. Of 6 processes that grew the metal, it grew it in 3, but all of those are just old cases with one more dose. In 6 that grew an oxide or a nitride, it grew no metal, but nothing else either. For 7 precursors, its temperatures of decomposition were a mean 219 K from the published ones (42% of the absolute temperature; +162 K with its sign), or 120 K (23%; +40 K) if their carbon can become graphite, against 85 K for guessing their median. Many of the published ones are only upper bounds, and one is disputed. On the old cases, which are no test of the changes, it grew the metal in 19 of the 24 that did (RPBE in 4, and rev-vdW-DF2 in 2 if every adsorbate crowds every other), and wrongly in 3 of the 11 that didn't. It was off by 78 K (16%; +58 K) in 18 lowest reported temperatures of growth, against 47 K for guessing, and by 267 K (50%; +255 K) in 8 of decomposition, or 126 K (24%; +37 K) with graphite, against 86 K. Temperatures outside 50 to 650 °C count as those ends, and without graphite 9 of the 15 precursors didn't decompose below 650 °C. Most of the processes that grew the metal burn the ligands of Ru, Rh or Ir, and none confirms the model's growth from a chloride, or of a silicide or an aluminide. The model also missed our pass mark on published processes for Co, Cu, Ni, Pt, W and four nitrides, with no silicide or aluminide among them. They were listed beforehand, but the model was then changed after runs on closely related cycles, and a few weren't calculated. In rev-vdW-DF2 it grew the metal in 13 of 15 that did (7 if every adsorbate crowds every other, and 4 in RPBE), though two of those were only a Cu precursor's own decomposition. The count stayed at 13 until more of nitrogen's steps were added, which made it 14, but that came after these results had been seen, so the gain is no test. It grew the metal in just 2 of 12 more that had been set aside as poorer tests. It grew a conducting nitride in 2 of 10 that did, and only from 450 °C. Of 28 that gave an oxide, another nitride or nothing, it wrongly grew the conductor in 11 (4 with that crowding), and nothing in 14. With O₂ or O₃ as the only co-reactant, all 12 processes of Co, Cu, Ni and W really gave oxides, but it gave the metal in 7. It was off by a mean 122 K (23% of the absolute temperature; +89 K with its sign) in 11 lowest reported temperatures of growth, most of all on the nitrides, against 79 K for guessing their median. In 11 temperatures of decomposition, many only bounds and none on Cu or Ni, it was off by 264 K (51%; +264 K), or 135 K (26%; +84 K) with graphite, against 66 K. Those figures count as 650 °C the 2 that didn't grow below that, and the 7 that didn't decompose (1 with graphite)."], "members": [{"member": "Ir(C2H4)2(acac)", "note": "No temperature can be given in rev-vdW-DF2, r²SCAN+rVV10, optB88-vdW and RPBE. As the precursor lands, a ligand already lets go of much of its hold on the metal, so its binding includes that, and its first barriers aren't those of the whole molecule. Whether a search finds such a form is partly chance, and can make similar precursors' binding differ by over 2 eV. The precursor's carbon has no sink in the model's main runs, so any that stays shuts the face, and limits the growth by assumption. A lack of deposition by the precursor alone, or a window's upper end, is therefore no sign that it's stable. In the other limit, if its carbon can also become graphite with no barrier, which may be too easy, the precursor alone first goes on depositing at 175 °C in rev-vdW-DF2. Only bare C atoms and chains become graphite, so any other fragments can jam the face, and delay that by over 100 K."}, {"member": "Ir(C2H4)2Cp", "note": "No temperature can be given in rev-vdW-DF2, r²SCAN+rVV10, optB88-vdW and RPBE. The precursor's carbon has no sink in the model's main runs, so any that stays shuts the face, and limits the growth by assumption. A lack of deposition by the precursor alone, or a window's upper end, is therefore no sign that it's stable. In the other limit, if its carbon can also become graphite with no barrier, which may be too easy, the precursor alone first goes on depositing at 250 °C in rev-vdW-DF2. Only bare C atoms and chains become graphite, so any other fragments can jam the face, and delay that by over 100 K."}, {"member": "Ir(CH2CHCH2)(CO)3", "note": "No temperature can be given in RPBE. As the precursor lands, a ligand already lets go of much of its hold on the metal, so its binding includes that, and its first barriers aren't those of the whole molecule. Whether a search finds such a form is partly chance, and can make similar precursors' binding differ by over 2 eV. The precursor's carbon has no sink in the model's main runs, so any that stays shuts the face, and limits the growth by assumption. A lack of deposition by the precursor alone, or a window's upper end, is therefore no sign that it's stable. In the other limit, if its carbon can also become graphite with no barrier, which may be too easy, the precursor alone first goes on depositing at 175 °C in rev-vdW-DF2. Only bare C atoms and chains become graphite, so any other fragments can jam the face, and delay that by over 100 K.", "rev-vdW-DF2": 523.0, "r²SCAN+rVV10": 548.0, "optB88-vdW": 473.0}, {"member": "Ir(CH2CHCH2)3", "note": "No temperature can be given in rev-vdW-DF2, r²SCAN+rVV10, optB88-vdW and RPBE. The precursor's carbon has no sink in the model's main runs, so any that stays shuts the face, and limits the growth by assumption. A lack of deposition by the precursor alone, or a window's upper end, is therefore no sign that it's stable. In the other limit, if its carbon can also become graphite with no barrier, which may be too easy, the precursor alone first goes on depositing at 150 °C in rev-vdW-DF2. Only bare C atoms and chains become graphite, so any other fragments can jam the face, and delay that by over 100 K."}, {"member": "Ir(CH2CHCHCH2)Cp", "note": "No temperature can be given in rev-vdW-DF2, r²SCAN+rVV10 and RPBE. The precursor's carbon has no sink in the model's main runs, so any that stays shuts the face, and limits the growth by assumption. A lack of deposition by the precursor alone, or a window's upper end, is therefore no sign that it's stable. In the other limit, if its carbon can also become graphite with no barrier, which may be too easy, the precursor alone first goes on depositing at 225 °C in rev-vdW-DF2. Only bare C atoms and chains become graphite, so any other fragments can jam the face, and delay that by over 100 K.", "optB88-vdW": 698.0}, {"member": "Ir(EtCp)(chd)", "note": "No temperature can be given in rev-vdW-DF2, r²SCAN+rVV10, optB88-vdW and RPBE. The precursor's carbon has no sink in the model's main runs, so any that stays shuts the face, and limits the growth by assumption. A lack of deposition by the precursor alone, or a window's upper end, is therefore no sign that it's stable. In the other limit, if its carbon can also become graphite with no barrier, which may be too easy, the precursor alone first goes on depositing at 300 °C in rev-vdW-DF2. Only bare C atoms and chains become graphite, so any other fragments can jam the face, and delay that by over 100 K."}, {"member": "Ir(EtCp)(cod)", "note": "No temperature can be given in rev-vdW-DF2, r²SCAN+rVV10, optB88-vdW and RPBE. The precursor's carbon has no sink in the model's main runs, so any that stays shuts the face, and limits the growth by assumption. A lack of deposition by the precursor alone, or a window's upper end, is therefore no sign that it's stable. In the other limit, if its carbon can also become graphite with no barrier, which may be too easy, the precursor alone first goes on depositing at 325 °C in rev-vdW-DF2. Only bare C atoms and chains become graphite, so any other fragments can jam the face, and delay that by over 100 K."}, {"member": "Ir(MeCp)(chd)", "note": "No temperature can be given in rev-vdW-DF2, r²SCAN+rVV10 and RPBE. With shared crowding, 898 K. As the precursor lands, a ligand already lets go of much of its hold on the metal, so its binding includes that, and its first barriers aren't those of the whole molecule. Whether a search finds such a form is partly chance, and can make similar precursors' binding differ by over 2 eV. The precursor's carbon has no sink in the model's main runs, so any that stays shuts the face, and limits the growth by assumption. A lack of deposition by the precursor alone, or a window's upper end, is therefore no sign that it's stable. In the other limit, if its carbon can also become graphite with no barrier, which may be too easy, the precursor alone first goes on depositing at 325 °C in rev-vdW-DF2. Only bare C atoms and chains become graphite, so any other fragments can jam the face, and delay that by over 100 K."}, {"member": "Ir(MeCp)(cod)", "note": "No temperature can be given in rev-vdW-DF2, r²SCAN+rVV10, optB88-vdW and RPBE. The precursor's carbon has no sink in the model's main runs, so any that stays shuts the face, and limits the growth by assumption. A lack of deposition by the precursor alone, or a window's upper end, is therefore no sign that it's stable. In the other limit, if its carbon can also become graphite with no barrier, which may be too easy, the precursor alone first goes on depositing at 325 °C in rev-vdW-DF2. Only bare C atoms and chains become graphite, so any other fragments can jam the face, and delay that by over 100 K."}, {"member": "Ir(acac)(CO)2", "note": "No temperature can be given in rev-vdW-DF2, r²SCAN+rVV10, optB88-vdW and RPBE. The precursor's carbon has no sink in the model's main runs, so any that stays shuts the face, and limits the growth by assumption. A lack of deposition by the precursor alone, or a window's upper end, is therefore no sign that it's stable. In the other limit, if its carbon can also become graphite with no barrier, which may be too easy, the precursor alone first goes on depositing at 175 °C in rev-vdW-DF2. Only bare C atoms and chains become graphite, so any other fragments can jam the face, and delay that by over 100 K."}, {"member": "Ir(acac)3", "note": "No temperature can be given in rev-vdW-DF2, r²SCAN+rVV10, optB88-vdW and RPBE. The precursor's carbon has no sink in the model's main runs, so any that stays shuts the face, and limits the growth by assumption. A lack of deposition by the precursor alone, or a window's upper end, is therefore no sign that it's stable. In the other limit, if its carbon can also become graphite with no barrier, which may be too easy, the precursor alone first goes on depositing at 250 °C in rev-vdW-DF2. Only bare C atoms and chains become graphite, so any other fragments can jam the face, and delay that by over 100 K. Near or below the simulated amounts of C*, DFT's layers rebuild the face or react, so their saturation is unsure, and a real face may go on reacting."}, {"member": "Ir(cod)Cp", "note": "No temperature can be given in rev-vdW-DF2, r²SCAN+rVV10, optB88-vdW and RPBE. The precursor's carbon has no sink in the model's main runs, so any that stays shuts the face, and limits the growth by assumption. A lack of deposition by the precursor alone, or a window's upper end, is therefore no sign that it's stable. In the other limit, if its carbon can also become graphite with no barrier, which may be too easy, the precursor alone first goes on depositing at 300 °C in rev-vdW-DF2. Only bare C atoms and chains become graphite, so any other fragments can jam the face, and delay that by over 100 K."}, {"member": "Ir(hfac)(CO)2", "note": "No temperature can be given in rev-vdW-DF2, r²SCAN+rVV10, optB88-vdW and RPBE. The precursor's carbon has no sink in the model's main runs, so any that stays shuts the face, and limits the growth by assumption. A lack of deposition by the precursor alone, or a window's upper end, is therefore no sign that it's stable. In the other limit, if its carbon can also become graphite with no barrier, which may be too easy, the precursor alone still stops up to 650 °C in rev-vdW-DF2. Other residues, or fragments that don't reach bare C, can still shut the face, so that is no sign of stability either."}, {"member": "IrCp(CO)2", "note": "No temperature can be given in rev-vdW-DF2 and RPBE. As the precursor lands, a ligand already lets go of much of its hold on the metal, so its binding includes that, and its first barriers aren't those of the whole molecule. Whether a search finds such a form is partly chance, and can make similar precursors' binding differ by over 2 eV. The precursor's carbon has no sink in the model's main runs, so any that stays shuts the face, and limits the growth by assumption. A lack of deposition by the precursor alone, or a window's upper end, is therefore no sign that it's stable. In the other limit, if its carbon can also become graphite with no barrier, which may be too easy, the precursor alone first goes on depositing at 250 °C in rev-vdW-DF2. Only bare C atoms and chains become graphite, so any other fragments can jam the face, and delay that by over 100 K.", "r²SCAN+rVV10": 848.0, "optB88-vdW": 773.0}, {"member": "IrF6", "note": "None up to 923 K in rev-vdW-DF2, r²SCAN+rVV10, optB88-vdW and RPBE."}]}, {"quantity": "the lowest temperature at which one dose of the precursor by itself leaves a C atom a nm² in broken ligands, in K", "methods_and_checks": ["Our own mean-field simulations of thermal ALD on one face of the film, every 25 °C from 50 to 650 °C, with rate constants from plane-wave DFT: rev-vdW-DF2's structures and vibrations, and each functional's single points. Doses are 10 Pa of the precursor for 2 s and 100 Pa of each co-reactant for 10 s. optB88-vdW is close kin to rev-vdW-DF2, and RPBE has no dispersion, which can give a molecule a false barrier to landing. The model has only the film's own surface and buries free carbon only where a quantity says so, so it can miss the decomposition that ends a real window. It assumes that by-products never return, so that an uphill cycle can run, that a dose of Si or B limits itself, and that just one layer of a compound film can react in a cycle, and mixes freely. It also assumes that H and a co-reactant's own species don't crowd the precursor's, though in DFT's layers they do. Many windows rest on that, so a note gives rev-vdW-DF2's value with shared crowding where it differs. Each cycle has its own list of steps, whose choice can change a carbon-bearing precursor's growth hundreds of times, and decide whether there is any. A full layer can jam, since a step's products need their whole size in it, which can give a false lack of growth. Growth can be very sensitive to those sizes: making one residue 7% smaller cut one cycle's a hundredfold, and giving fragments that differ only in H their own sizes, in place of one, moved some onsets by over 200 K, in several functionals alike. Growth counts as the film's where it's near its composition, the precursor doesn't go on depositing with its residues, and no one foreign solid stays favoured, with over one atom a nm² of its foreign elements on the face, through all the doses (in unlimited growth, the precursor's) of the last cycle, or of most of the last ones where they swing. One usually is after some dose, so a real film may be impure. Growth doesn't count as self-limited where a longer dose of the precursor, or of a co-reactant with Al or Zn, was found to raise the deposit steeply, to several layers. All four functionals put every checked deposition from a halide, a carbonyl or RuO4 too far uphill, by about half of its enthalpy's mean size, so a lack of growth, or etching, may be false even where they agree. This model missed our pass mark against published processes (70% of each outcome right, and temperatures within 50 K, better than guessing their median and 75% in order). So did an earlier version, whose cases guided its changes. It ran at its own doses, on flat faces, and is fitted to no case, but wasn't built blind to any. Growth counted, self-limited or not, at any temperature that the paper tried, unless one foreign solid stayed favoured. The figures are rev-vdW-DF2's. Its new cases are too few for a pass. Of 6 processes that grew the metal, it grew it in 3, but all of those are just old cases with one more dose. In 6 that grew an oxide or a nitride, it grew no metal, but nothing else either. For 7 precursors, its temperatures of decomposition were a mean 219 K from the published ones (42% of the absolute temperature; +162 K with its sign), or 120 K (23%; +40 K) if their carbon can become graphite, against 85 K for guessing their median. Many of the published ones are only upper bounds, and one is disputed. On the old cases, which are no test of the changes, it grew the metal in 19 of the 24 that did (RPBE in 4, and rev-vdW-DF2 in 2 if every adsorbate crowds every other), and wrongly in 3 of the 11 that didn't. It was off by 78 K (16%; +58 K) in 18 lowest reported temperatures of growth, against 47 K for guessing, and by 267 K (50%; +255 K) in 8 of decomposition, or 126 K (24%; +37 K) with graphite, against 86 K. Temperatures outside 50 to 650 °C count as those ends, and without graphite 9 of the 15 precursors didn't decompose below 650 °C. Most of the processes that grew the metal burn the ligands of Ru, Rh or Ir, and none confirms the model's growth from a chloride, or of a silicide or an aluminide. The model also missed our pass mark on published processes for Co, Cu, Ni, Pt, W and four nitrides, with no silicide or aluminide among them. They were listed beforehand, but the model was then changed after runs on closely related cycles, and a few weren't calculated. In rev-vdW-DF2 it grew the metal in 13 of 15 that did (7 if every adsorbate crowds every other, and 4 in RPBE), though two of those were only a Cu precursor's own decomposition. The count stayed at 13 until more of nitrogen's steps were added, which made it 14, but that came after these results had been seen, so the gain is no test. It grew the metal in just 2 of 12 more that had been set aside as poorer tests. It grew a conducting nitride in 2 of 10 that did, and only from 450 °C. Of 28 that gave an oxide, another nitride or nothing, it wrongly grew the conductor in 11 (4 with that crowding), and nothing in 14. With O₂ or O₃ as the only co-reactant, all 12 processes of Co, Cu, Ni and W really gave oxides, but it gave the metal in 7. It was off by a mean 122 K (23% of the absolute temperature; +89 K with its sign) in 11 lowest reported temperatures of growth, most of all on the nitrides, against 79 K for guessing their median. In 11 temperatures of decomposition, many only bounds and none on Cu or Ni, it was off by 264 K (51%; +264 K), or 135 K (26%; +84 K) with graphite, against 66 K. Those figures count as 650 °C the 2 that didn't grow below that, and the 7 that didn't decompose (1 with graphite)."], "members": [{"member": "Ir(C2H4)2(acac)", "note": "Perhaps lower in rev-vdW-DF2, r²SCAN+rVV10, optB88-vdW and RPBE. As the precursor lands, a ligand already lets go of much of its hold on the metal, so its binding includes that, and its first barriers aren't those of the whole molecule. Whether a search finds such a form is partly chance, and can make similar precursors' binding differ by over 2 eV. The precursor's carbon has no sink in the model's main runs, so any that stays shuts the face, and limits the growth by assumption. A lack of deposition by the precursor alone, or a window's upper end, is therefore no sign that it's stable. In the other limit, if its carbon can also become graphite with no barrier, which may be too easy, the precursor alone first goes on depositing at 175 °C in rev-vdW-DF2. Only bare C atoms and chains become graphite, so any other fragments can jam the face, and delay that by over 100 K.", "rev-vdW-DF2": 323.0, "r²SCAN+rVV10": 323.0, "optB88-vdW": 323.0, "RPBE": 323.0}, {"member": "Ir(C2H4)2Cp", "note": "None up to 923 K in RPBE. Perhaps lower in rev-vdW-DF2, r²SCAN+rVV10 and optB88-vdW. The precursor's carbon has no sink in the model's main runs, so any that stays shuts the face, and limits the growth by assumption. A lack of deposition by the precursor alone, or a window's upper end, is therefore no sign that it's stable. In the other limit, if its carbon can also become graphite with no barrier, which may be too easy, the precursor alone first goes on depositing at 250 °C in rev-vdW-DF2. Only bare C atoms and chains become graphite, so any other fragments can jam the face, and delay that by over 100 K.", "rev-vdW-DF2": 323.0, "r²SCAN+rVV10": 323.0, "optB88-vdW": 323.0}, {"member": "Ir(CH2CHCH2)(CO)3", "note": "Perhaps lower in rev-vdW-DF2, r²SCAN+rVV10, optB88-vdW and RPBE. As the precursor lands, a ligand already lets go of much of its hold on the metal, so its binding includes that, and its first barriers aren't those of the whole molecule. Whether a search finds such a form is partly chance, and can make similar precursors' binding differ by over 2 eV. The precursor's carbon has no sink in the model's main runs, so any that stays shuts the face, and limits the growth by assumption. A lack of deposition by the precursor alone, or a window's upper end, is therefore no sign that it's stable. In the other limit, if its carbon can also become graphite with no barrier, which may be too easy, the precursor alone first goes on depositing at 175 °C in rev-vdW-DF2. Only bare C atoms and chains become graphite, so any other fragments can jam the face, and delay that by over 100 K.", "rev-vdW-DF2": 323.0, "r²SCAN+rVV10": 323.0, "optB88-vdW": 323.0, "RPBE": 323.0}, {"member": "Ir(CH2CHCH2)3", "note": "Perhaps lower in rev-vdW-DF2, r²SCAN+rVV10 and optB88-vdW. The precursor's carbon has no sink in the model's main runs, so any that stays shuts the face, and limits the growth by assumption. A lack of deposition by the precursor alone, or a window's upper end, is therefore no sign that it's stable. In the other limit, if its carbon can also become graphite with no barrier, which may be too easy, the precursor alone first goes on depositing at 150 °C in rev-vdW-DF2. Only bare C atoms and chains become graphite, so any other fragments can jam the face, and delay that by over 100 K.", "rev-vdW-DF2": 323.0, "r²SCAN+rVV10": 323.0, "optB88-vdW": 323.0, "RPBE": 698.0}, {"member": "Ir(CH2CHCHCH2)Cp", "note": "None up to 923 K in RPBE. Perhaps lower in rev-vdW-DF2, r²SCAN+rVV10 and optB88-vdW. The precursor's carbon has no sink in the model's main runs, so any that stays shuts the face, and limits the growth by assumption. A lack of deposition by the precursor alone, or a window's upper end, is therefore no sign that it's stable. In the other limit, if its carbon can also become graphite with no barrier, which may be too easy, the precursor alone first goes on depositing at 225 °C in rev-vdW-DF2. Only bare C atoms and chains become graphite, so any other fragments can jam the face, and delay that by over 100 K.", "rev-vdW-DF2": 323.0, "r²SCAN+rVV10": 323.0, "optB88-vdW": 323.0}, {"member": "Ir(EtCp)(chd)", "note": "None up to 923 K in RPBE. Perhaps lower in rev-vdW-DF2, r²SCAN+rVV10 and optB88-vdW. The precursor's carbon has no sink in the model's main runs, so any that stays shuts the face, and limits the growth by assumption. A lack of deposition by the precursor alone, or a window's upper end, is therefore no sign that it's stable. In the other limit, if its carbon can also become graphite with no barrier, which may be too easy, the precursor alone first goes on depositing at 300 °C in rev-vdW-DF2. Only bare C atoms and chains become graphite, so any other fragments can jam the face, and delay that by over 100 K.", "rev-vdW-DF2": 323.0, "r²SCAN+rVV10": 323.0, "optB88-vdW": 323.0}, {"member": "Ir(EtCp)(cod)", "note": "None up to 923 K in RPBE. Perhaps lower in rev-vdW-DF2, r²SCAN+rVV10 and optB88-vdW. The precursor's carbon has no sink in the model's main runs, so any that stays shuts the face, and limits the growth by assumption. A lack of deposition by the precursor alone, or a window's upper end, is therefore no sign that it's stable. In the other limit, if its carbon can also become graphite with no barrier, which may be too easy, the precursor alone first goes on depositing at 325 °C in rev-vdW-DF2. Only bare C atoms and chains become graphite, so any other fragments can jam the face, and delay that by over 100 K.", "rev-vdW-DF2": 323.0, "r²SCAN+rVV10": 323.0, "optB88-vdW": 323.0}, {"member": "Ir(MeCp)(chd)", "note": "Perhaps lower in rev-vdW-DF2, r²SCAN+rVV10, optB88-vdW and RPBE. As the precursor lands, a ligand already lets go of much of its hold on the metal, so its binding includes that, and its first barriers aren't those of the whole molecule. Whether a search finds such a form is partly chance, and can make similar precursors' binding differ by over 2 eV. The precursor's carbon has no sink in the model's main runs, so any that stays shuts the face, and limits the growth by assumption. A lack of deposition by the precursor alone, or a window's upper end, is therefore no sign that it's stable. In the other limit, if its carbon can also become graphite with no barrier, which may be too easy, the precursor alone first goes on depositing at 325 °C in rev-vdW-DF2. Only bare C atoms and chains become graphite, so any other fragments can jam the face, and delay that by over 100 K.", "rev-vdW-DF2": 323.0, "r²SCAN+rVV10": 323.0, "optB88-vdW": 323.0, "RPBE": 323.0}, {"member": "Ir(MeCp)(cod)", "note": "None up to 923 K in RPBE. Perhaps lower in rev-vdW-DF2, r²SCAN+rVV10 and optB88-vdW. The precursor's carbon has no sink in the model's main runs, so any that stays shuts the face, and limits the growth by assumption. A lack of deposition by the precursor alone, or a window's upper end, is therefore no sign that it's stable. In the other limit, if its carbon can also become graphite with no barrier, which may be too easy, the precursor alone first goes on depositing at 325 °C in rev-vdW-DF2. Only bare C atoms and chains become graphite, so any other fragments can jam the face, and delay that by over 100 K.", "rev-vdW-DF2": 323.0, "r²SCAN+rVV10": 323.0, "optB88-vdW": 323.0}, {"member": "Ir(acac)(CO)2", "note": "Perhaps lower in rev-vdW-DF2, r²SCAN+rVV10, optB88-vdW and RPBE. The precursor's carbon has no sink in the model's main runs, so any that stays shuts the face, and limits the growth by assumption. A lack of deposition by the precursor alone, or a window's upper end, is therefore no sign that it's stable. In the other limit, if its carbon can also become graphite with no barrier, which may be too easy, the precursor alone first goes on depositing at 175 °C in rev-vdW-DF2. Only bare C atoms and chains become graphite, so any other fragments can jam the face, and delay that by over 100 K.", "rev-vdW-DF2": 323.0, "r²SCAN+rVV10": 323.0, "optB88-vdW": 323.0, "RPBE": 323.0}, {"member": "Ir(acac)3", "note": "None up to 923 K in RPBE. Perhaps lower in rev-vdW-DF2, r²SCAN+rVV10 and optB88-vdW. The precursor's carbon has no sink in the model's main runs, so any that stays shuts the face, and limits the growth by assumption. A lack of deposition by the precursor alone, or a window's upper end, is therefore no sign that it's stable. In the other limit, if its carbon can also become graphite with no barrier, which may be too easy, the precursor alone first goes on depositing at 250 °C in rev-vdW-DF2. Only bare C atoms and chains become graphite, so any other fragments can jam the face, and delay that by over 100 K. Near or below the simulated amounts of C*, DFT's layers rebuild the face or react, so their saturation is unsure, and a real face may go on reacting.", "rev-vdW-DF2": 323.0, "r²SCAN+rVV10": 323.0, "optB88-vdW": 323.0}, {"member": "Ir(cod)Cp", "note": "Perhaps lower in rev-vdW-DF2, r²SCAN+rVV10 and optB88-vdW. The precursor's carbon has no sink in the model's main runs, so any that stays shuts the face, and limits the growth by assumption. A lack of deposition by the precursor alone, or a window's upper end, is therefore no sign that it's stable. In the other limit, if its carbon can also become graphite with no barrier, which may be too easy, the precursor alone first goes on depositing at 300 °C in rev-vdW-DF2. Only bare C atoms and chains become graphite, so any other fragments can jam the face, and delay that by over 100 K.", "rev-vdW-DF2": 323.0, "r²SCAN+rVV10": 323.0, "optB88-vdW": 323.0, "RPBE": 773.0}, {"member": "Ir(hfac)(CO)2", "note": "Perhaps lower in rev-vdW-DF2, r²SCAN+rVV10, optB88-vdW and RPBE. The precursor's carbon has no sink in the model's main runs, so any that stays shuts the face, and limits the growth by assumption. A lack of deposition by the precursor alone, or a window's upper end, is therefore no sign that it's stable. In the other limit, if its carbon can also become graphite with no barrier, which may be too easy, the precursor alone still stops up to 650 °C in rev-vdW-DF2. Other residues, or fragments that don't reach bare C, can still shut the face, so that is no sign of stability either.", "rev-vdW-DF2": 323.0, "r²SCAN+rVV10": 323.0, "optB88-vdW": 323.0, "RPBE": 323.0}, {"member": "IrCp(CO)2", "note": "Perhaps lower in rev-vdW-DF2, r²SCAN+rVV10 and optB88-vdW. As the precursor lands, a ligand already lets go of much of its hold on the metal, so its binding includes that, and its first barriers aren't those of the whole molecule. Whether a search finds such a form is partly chance, and can make similar precursors' binding differ by over 2 eV. The precursor's carbon has no sink in the model's main runs, so any that stays shuts the face, and limits the growth by assumption. A lack of deposition by the precursor alone, or a window's upper end, is therefore no sign that it's stable. In the other limit, if its carbon can also become graphite with no barrier, which may be too easy, the precursor alone first goes on depositing at 250 °C in rev-vdW-DF2. Only bare C atoms and chains become graphite, so any other fragments can jam the face, and delay that by over 100 K.", "rev-vdW-DF2": 323.0, "r²SCAN+rVV10": 323.0, "optB88-vdW": 323.0, "RPBE": 623.0}], "agreement": {"margin": 25.0, "all methods but RPBE": {"on_each_member's_sign": {"agree": 14, "disagree": 0}, "on_each_pair's_order": {"agree": 0, "disagree": 0, "too_close_to_tell": 91}}, "all methods": {"on_each_member's_sign": {"agree": 14, "disagree": 0}, "on_each_pair's_order": {"agree": 0, "disagree": 0, "too_close_to_tell": 91}}, "r²SCAN+rVV10 against rev-vdW-DF2": {"on_each_member's_sign": {"agree": 14, "disagree": 0}, "on_each_pair's_order": {"agree": 0, "disagree": 0, "too_close_to_tell": 91}, "mean_difference": 0.0, "mean_absolute_difference_as_percent_of_the_mean_size": 0.0, "mean_absolute_difference_in_changes_between_members_as_percent_of_their_mean_size": null}, "optB88-vdW against rev-vdW-DF2": {"on_each_member's_sign": {"agree": 14, "disagree": 0}, "on_each_pair's_order": {"agree": 0, "disagree": 0, "too_close_to_tell": 91}, "mean_difference": 0.0, "mean_absolute_difference_as_percent_of_the_mean_size": 0.0, "mean_absolute_difference_in_changes_between_members_as_percent_of_their_mean_size": null}, "RPBE against rev-vdW-DF2": {"on_each_member's_sign": {"agree": 8, "disagree": 0}, "on_each_pair's_order": {"agree": 0, "disagree": 0, "too_close_to_tell": 28}, "mean_difference": 141.0, "mean_absolute_difference_as_percent_of_the_mean_size": 43.5, "mean_absolute_difference_in_changes_between_members_as_percent_of_their_mean_size": null}}}, {"quantity": "the lowest temperature at which the precursor by itself goes on depositing if its carbon can also become graphite with no barrier, in K", "methods_and_checks": ["Our own mean-field simulations of thermal ALD on one face of the film, every 25 °C from 50 to 650 °C, with rate constants from plane-wave DFT: rev-vdW-DF2's structures and vibrations, and each functional's single points. Doses are 10 Pa of the precursor for 2 s and 100 Pa of each co-reactant for 10 s. optB88-vdW is close kin to rev-vdW-DF2, and RPBE has no dispersion, which can give a molecule a false barrier to landing. The model has only the film's own surface and buries free carbon only where a quantity says so, so it can miss the decomposition that ends a real window. It assumes that by-products never return, so that an uphill cycle can run, that a dose of Si or B limits itself, and that just one layer of a compound film can react in a cycle, and mixes freely. It also assumes that H and a co-reactant's own species don't crowd the precursor's, though in DFT's layers they do. Many windows rest on that, so a note gives rev-vdW-DF2's value with shared crowding where it differs. Each cycle has its own list of steps, whose choice can change a carbon-bearing precursor's growth hundreds of times, and decide whether there is any. A full layer can jam, since a step's products need their whole size in it, which can give a false lack of growth. Growth can be very sensitive to those sizes: making one residue 7% smaller cut one cycle's a hundredfold, and giving fragments that differ only in H their own sizes, in place of one, moved some onsets by over 200 K, in several functionals alike. Growth counts as the film's where it's near its composition, the precursor doesn't go on depositing with its residues, and no one foreign solid stays favoured, with over one atom a nm² of its foreign elements on the face, through all the doses (in unlimited growth, the precursor's) of the last cycle, or of most of the last ones where they swing. One usually is after some dose, so a real film may be impure. Growth doesn't count as self-limited where a longer dose of the precursor, or of a co-reactant with Al or Zn, was found to raise the deposit steeply, to several layers. All four functionals put every checked deposition from a halide, a carbonyl or RuO4 too far uphill, by about half of its enthalpy's mean size, so a lack of growth, or etching, may be false even where they agree. This model missed our pass mark against published processes (70% of each outcome right, and temperatures within 50 K, better than guessing their median and 75% in order). So did an earlier version, whose cases guided its changes. It ran at its own doses, on flat faces, and is fitted to no case, but wasn't built blind to any. Growth counted, self-limited or not, at any temperature that the paper tried, unless one foreign solid stayed favoured. The figures are rev-vdW-DF2's. Its new cases are too few for a pass. Of 6 processes that grew the metal, it grew it in 3, but all of those are just old cases with one more dose. In 6 that grew an oxide or a nitride, it grew no metal, but nothing else either. For 7 precursors, its temperatures of decomposition were a mean 219 K from the published ones (42% of the absolute temperature; +162 K with its sign), or 120 K (23%; +40 K) if their carbon can become graphite, against 85 K for guessing their median. Many of the published ones are only upper bounds, and one is disputed. On the old cases, which are no test of the changes, it grew the metal in 19 of the 24 that did (RPBE in 4, and rev-vdW-DF2 in 2 if every adsorbate crowds every other), and wrongly in 3 of the 11 that didn't. It was off by 78 K (16%; +58 K) in 18 lowest reported temperatures of growth, against 47 K for guessing, and by 267 K (50%; +255 K) in 8 of decomposition, or 126 K (24%; +37 K) with graphite, against 86 K. Temperatures outside 50 to 650 °C count as those ends, and without graphite 9 of the 15 precursors didn't decompose below 650 °C. Most of the processes that grew the metal burn the ligands of Ru, Rh or Ir, and none confirms the model's growth from a chloride, or of a silicide or an aluminide. The model also missed our pass mark on published processes for Co, Cu, Ni, Pt, W and four nitrides, with no silicide or aluminide among them. They were listed beforehand, but the model was then changed after runs on closely related cycles, and a few weren't calculated. In rev-vdW-DF2 it grew the metal in 13 of 15 that did (7 if every adsorbate crowds every other, and 4 in RPBE), though two of those were only a Cu precursor's own decomposition. The count stayed at 13 until more of nitrogen's steps were added, which made it 14, but that came after these results had been seen, so the gain is no test. It grew the metal in just 2 of 12 more that had been set aside as poorer tests. It grew a conducting nitride in 2 of 10 that did, and only from 450 °C. Of 28 that gave an oxide, another nitride or nothing, it wrongly grew the conductor in 11 (4 with that crowding), and nothing in 14. With O₂ or O₃ as the only co-reactant, all 12 processes of Co, Cu, Ni and W really gave oxides, but it gave the metal in 7. It was off by a mean 122 K (23% of the absolute temperature; +89 K with its sign) in 11 lowest reported temperatures of growth, most of all on the nitrides, against 79 K for guessing their median. In 11 temperatures of decomposition, many only bounds and none on Cu or Ni, it was off by 264 K (51%; +264 K), or 135 K (26%; +84 K) with graphite, against 66 K. Those figures count as 650 °C the 2 that didn't grow below that, and the 7 that didn't decompose (1 with graphite)."], "members": [{"member": "Ir(C2H4)2(acac)", "note": "No temperature can be given in RPBE. With shared crowding, 473 K. As the precursor lands, a ligand already lets go of much of its hold on the metal, so its binding includes that, and its first barriers aren't those of the whole molecule. Whether a search finds such a form is partly chance, and can make similar precursors' binding differ by over 2 eV. The precursor's carbon has no sink in the model's main runs, so any that stays shuts the face, and limits the growth by assumption. A lack of deposition by the precursor alone, or a window's upper end, is therefore no sign that it's stable. In the other limit, if its carbon can also become graphite with no barrier, which may be too easy, the precursor alone first goes on depositing at 175 °C in rev-vdW-DF2. Only bare C atoms and chains become graphite, so any other fragments can jam the face, and delay that by over 100 K.", "rev-vdW-DF2": 448.0, "r²SCAN+rVV10": 448.0, "optB88-vdW": 448.0}, {"member": "Ir(C2H4)2Cp", "note": "No temperature can be given in RPBE. With shared crowding, 573 K. The precursor's carbon has no sink in the model's main runs, so any that stays shuts the face, and limits the growth by assumption. A lack of deposition by the precursor alone, or a window's upper end, is therefore no sign that it's stable. In the other limit, if its carbon can also become graphite with no barrier, which may be too easy, the precursor alone first goes on depositing at 250 °C in rev-vdW-DF2. Only bare C atoms and chains become graphite, so any other fragments can jam the face, and delay that by over 100 K.", "rev-vdW-DF2": 523.0, "r²SCAN+rVV10": 573.0, "optB88-vdW": 523.0}, {"member": "Ir(CH2CHCH2)(CO)3", "note": "With shared crowding, 498 K. As the precursor lands, a ligand already lets go of much of its hold on the metal, so its binding includes that, and its first barriers aren't those of the whole molecule. Whether a search finds such a form is partly chance, and can make similar precursors' binding differ by over 2 eV. The precursor's carbon has no sink in the model's main runs, so any that stays shuts the face, and limits the growth by assumption. A lack of deposition by the precursor alone, or a window's upper end, is therefore no sign that it's stable. In the other limit, if its carbon can also become graphite with no barrier, which may be too easy, the precursor alone first goes on depositing at 175 °C in rev-vdW-DF2. Only bare C atoms and chains become graphite, so any other fragments can jam the face, and delay that by over 100 K.", "rev-vdW-DF2": 448.0, "r²SCAN+rVV10": 448.0, "optB88-vdW": 448.0, "RPBE": 423.0}, {"member": "Ir(CH2CHCH2)3", "note": "No temperature can be given in RPBE. With shared crowding, 473 K. The precursor's carbon has no sink in the model's main runs, so any that stays shuts the face, and limits the growth by assumption. A lack of deposition by the precursor alone, or a window's upper end, is therefore no sign that it's stable. In the other limit, if its carbon can also become graphite with no barrier, which may be too easy, the precursor alone first goes on depositing at 150 °C in rev-vdW-DF2. Only bare C atoms and chains become graphite, so any other fragments can jam the face, and delay that by over 100 K.", "rev-vdW-DF2": 423.0, "r²SCAN+rVV10": 448.0, "optB88-vdW": 423.0}, {"member": "Ir(CH2CHCHCH2)Cp", "note": "No temperature can be given in RPBE. With shared crowding, 523 K. The precursor's carbon has no sink in the model's main runs, so any that stays shuts the face, and limits the growth by assumption. A lack of deposition by the precursor alone, or a window's upper end, is therefore no sign that it's stable. In the other limit, if its carbon can also become graphite with no barrier, which may be too easy, the precursor alone first goes on depositing at 225 °C in rev-vdW-DF2. Only bare C atoms and chains become graphite, so any other fragments can jam the face, and delay that by over 100 K.", "rev-vdW-DF2": 498.0, "optB88-vdW": 523.0}, {"member": "Ir(EtCp)(chd)", "note": "No temperature can be given in RPBE. The precursor's carbon has no sink in the model's main runs, so any that stays shuts the face, and limits the growth by assumption. A lack of deposition by the precursor alone, or a window's upper end, is therefore no sign that it's stable. In the other limit, if its carbon can also become graphite with no barrier, which may be too easy, the precursor alone first goes on depositing at 300 °C in rev-vdW-DF2. Only bare C atoms and chains become graphite, so any other fragments can jam the face, and delay that by over 100 K.", "rev-vdW-DF2": 573.0, "r²SCAN+rVV10": 623.0, "optB88-vdW": 573.0}, {"member": "Ir(EtCp)(cod)", "note": "No temperature can be given in RPBE. With shared crowding, 573 K. The precursor's carbon has no sink in the model's main runs, so any that stays shuts the face, and limits the growth by assumption. A lack of deposition by the precursor alone, or a window's upper end, is therefore no sign that it's stable. In the other limit, if its carbon can also become graphite with no barrier, which may be too easy, the precursor alone first goes on depositing at 325 °C in rev-vdW-DF2. Only bare C atoms and chains become graphite, so any other fragments can jam the face, and delay that by over 100 K.", "r²SCAN+rVV10": 623.0}, {"member": "Ir(MeCp)(chd)", "note": "With shared crowding, 573 K. As the precursor lands, a ligand already lets go of much of its hold on the metal, so its binding includes that, and its first barriers aren't those of the whole molecule. Whether a search finds such a form is partly chance, and can make similar precursors' binding differ by over 2 eV. The precursor's carbon has no sink in the model's main runs, so any that stays shuts the face, and limits the growth by assumption. A lack of deposition by the precursor alone, or a window's upper end, is therefore no sign that it's stable. In the other limit, if its carbon can also become graphite with no barrier, which may be too easy, the precursor alone first goes on depositing at 325 °C in rev-vdW-DF2. Only bare C atoms and chains become graphite, so any other fragments can jam the face, and delay that by over 100 K.", "optB88-vdW": 573.0, "RPBE": 548.0}, {"member": "Ir(MeCp)(cod)", "note": "No temperature can be given in RPBE. The precursor's carbon has no sink in the model's main runs, so any that stays shuts the face, and limits the growth by assumption. A lack of deposition by the precursor alone, or a window's upper end, is therefore no sign that it's stable. In the other limit, if its carbon can also become graphite with no barrier, which may be too easy, the precursor alone first goes on depositing at 325 °C in rev-vdW-DF2. Only bare C atoms and chains become graphite, so any other fragments can jam the face, and delay that by over 100 K.", "r²SCAN+rVV10": 623.0}, {"member": "Ir(acac)(CO)2", "note": "With shared crowding, 473 K. The precursor's carbon has no sink in the model's main runs, so any that stays shuts the face, and limits the growth by assumption. A lack of deposition by the precursor alone, or a window's upper end, is therefore no sign that it's stable. In the other limit, if its carbon can also become graphite with no barrier, which may be too easy, the precursor alone first goes on depositing at 175 °C in rev-vdW-DF2. Only bare C atoms and chains become graphite, so any other fragments can jam the face, and delay that by over 100 K.", "rev-vdW-DF2": 448.0, "r²SCAN+rVV10": 448.0, "optB88-vdW": 473.0, "RPBE": 448.0}, {"member": "Ir(acac)3", "note": "No temperature can be given in RPBE. With shared crowding, 498 K. The precursor's carbon has no sink in the model's main runs, so any that stays shuts the face, and limits the growth by assumption. A lack of deposition by the precursor alone, or a window's upper end, is therefore no sign that it's stable. In the other limit, if its carbon can also become graphite with no barrier, which may be too easy, the precursor alone first goes on depositing at 250 °C in rev-vdW-DF2. Only bare C atoms and chains become graphite, so any other fragments can jam the face, and delay that by over 100 K. Near or below the simulated amounts of C*, DFT's layers rebuild the face or react, so their saturation is unsure, and a real face may go on reacting.", "rev-vdW-DF2": 523.0, "r²SCAN+rVV10": 548.0, "optB88-vdW": 523.0}, {"member": "Ir(cod)Cp", "note": "No temperature can be given in RPBE. The precursor's carbon has no sink in the model's main runs, so any that stays shuts the face, and limits the growth by assumption. A lack of deposition by the precursor alone, or a window's upper end, is therefore no sign that it's stable. In the other limit, if its carbon can also become graphite with no barrier, which may be too easy, the precursor alone first goes on depositing at 300 °C in rev-vdW-DF2. Only bare C atoms and chains become graphite, so any other fragments can jam the face, and delay that by over 100 K.", "rev-vdW-DF2": 573.0, "r²SCAN+rVV10": 573.0}, {"member": "Ir(hfac)(CO)2", "note": "No temperature can be given in rev-vdW-DF2, r²SCAN+rVV10, optB88-vdW and RPBE. The precursor's carbon has no sink in the model's main runs, so any that stays shuts the face, and limits the growth by assumption. A lack of deposition by the precursor alone, or a window's upper end, is therefore no sign that it's stable. In the other limit, if its carbon can also become graphite with no barrier, which may be too easy, the precursor alone still stops up to 650 °C in rev-vdW-DF2. Other residues, or fragments that don't reach bare C, can still shut the face, so that is no sign of stability either."}, {"member": "IrCp(CO)2", "note": "With shared crowding, 573 K. As the precursor lands, a ligand already lets go of much of its hold on the metal, so its binding includes that, and its first barriers aren't those of the whole molecule. Whether a search finds such a form is partly chance, and can make similar precursors' binding differ by over 2 eV. The precursor's carbon has no sink in the model's main runs, so any that stays shuts the face, and limits the growth by assumption. A lack of deposition by the precursor alone, or a window's upper end, is therefore no sign that it's stable. In the other limit, if its carbon can also become graphite with no barrier, which may be too easy, the precursor alone first goes on depositing at 250 °C in rev-vdW-DF2. Only bare C atoms and chains become graphite, so any other fragments can jam the face, and delay that by over 100 K.", "rev-vdW-DF2": 523.0, "r²SCAN+rVV10": 523.0, "optB88-vdW": 623.0}]}, {"quantity": "the width of the film's window of self-limited growth up to 400 °C, in K (25 for each temperature in it)", "methods_and_checks": ["Our own mean-field simulations of thermal ALD on one face of the film, every 25 °C from 50 to 650 °C, with rate constants from plane-wave DFT: rev-vdW-DF2's structures and vibrations, and each functional's single points. Doses are 10 Pa of the precursor for 2 s and 100 Pa of each co-reactant for 10 s. optB88-vdW is close kin to rev-vdW-DF2, and RPBE has no dispersion, which can give a molecule a false barrier to landing. The model has only the film's own surface and buries free carbon only where a quantity says so, so it can miss the decomposition that ends a real window. It assumes that by-products never return, so that an uphill cycle can run, that a dose of Si or B limits itself, and that just one layer of a compound film can react in a cycle, and mixes freely. It also assumes that H and a co-reactant's own species don't crowd the precursor's, though in DFT's layers they do. Many windows rest on that, so a note gives rev-vdW-DF2's value with shared crowding where it differs. Each cycle has its own list of steps, whose choice can change a carbon-bearing precursor's growth hundreds of times, and decide whether there is any. A full layer can jam, since a step's products need their whole size in it, which can give a false lack of growth. Growth can be very sensitive to those sizes: making one residue 7% smaller cut one cycle's a hundredfold, and giving fragments that differ only in H their own sizes, in place of one, moved some onsets by over 200 K, in several functionals alike. Growth counts as the film's where it's near its composition, the precursor doesn't go on depositing with its residues, and no one foreign solid stays favoured, with over one atom a nm² of its foreign elements on the face, through all the doses (in unlimited growth, the precursor's) of the last cycle, or of most of the last ones where they swing. One usually is after some dose, so a real film may be impure. Growth doesn't count as self-limited where a longer dose of the precursor, or of a co-reactant with Al or Zn, was found to raise the deposit steeply, to several layers. All four functionals put every checked deposition from a halide, a carbonyl or RuO4 too far uphill, by about half of its enthalpy's mean size, so a lack of growth, or etching, may be false even where they agree. This model missed our pass mark against published processes (70% of each outcome right, and temperatures within 50 K, better than guessing their median and 75% in order). So did an earlier version, whose cases guided its changes. It ran at its own doses, on flat faces, and is fitted to no case, but wasn't built blind to any. Growth counted, self-limited or not, at any temperature that the paper tried, unless one foreign solid stayed favoured. The figures are rev-vdW-DF2's. Its new cases are too few for a pass. Of 6 processes that grew the metal, it grew it in 3, but all of those are just old cases with one more dose. In 6 that grew an oxide or a nitride, it grew no metal, but nothing else either. For 7 precursors, its temperatures of decomposition were a mean 219 K from the published ones (42% of the absolute temperature; +162 K with its sign), or 120 K (23%; +40 K) if their carbon can become graphite, against 85 K for guessing their median. Many of the published ones are only upper bounds, and one is disputed. On the old cases, which are no test of the changes, it grew the metal in 19 of the 24 that did (RPBE in 4, and rev-vdW-DF2 in 2 if every adsorbate crowds every other), and wrongly in 3 of the 11 that didn't. It was off by 78 K (16%; +58 K) in 18 lowest reported temperatures of growth, against 47 K for guessing, and by 267 K (50%; +255 K) in 8 of decomposition, or 126 K (24%; +37 K) with graphite, against 86 K. Temperatures outside 50 to 650 °C count as those ends, and without graphite 9 of the 15 precursors didn't decompose below 650 °C. Most of the processes that grew the metal burn the ligands of Ru, Rh or Ir, and none confirms the model's growth from a chloride, or of a silicide or an aluminide. The model also missed our pass mark on published processes for Co, Cu, Ni, Pt, W and four nitrides, with no silicide or aluminide among them. They were listed beforehand, but the model was then changed after runs on closely related cycles, and a few weren't calculated. In rev-vdW-DF2 it grew the metal in 13 of 15 that did (7 if every adsorbate crowds every other, and 4 in RPBE), though two of those were only a Cu precursor's own decomposition. The count stayed at 13 until more of nitrogen's steps were added, which made it 14, but that came after these results had been seen, so the gain is no test. It grew the metal in just 2 of 12 more that had been set aside as poorer tests. It grew a conducting nitride in 2 of 10 that did, and only from 450 °C. Of 28 that gave an oxide, another nitride or nothing, it wrongly grew the conductor in 11 (4 with that crowding), and nothing in 14. With O₂ or O₃ as the only co-reactant, all 12 processes of Co, Cu, Ni and W really gave oxides, but it gave the metal in 7. It was off by a mean 122 K (23% of the absolute temperature; +89 K with its sign) in 11 lowest reported temperatures of growth, most of all on the nitrides, against 79 K for guessing their median. In 11 temperatures of decomposition, many only bounds and none on Cu or Ni, it was off by 264 K (51%; +264 K), or 135 K (26%; +84 K) with graphite, against 66 K. Those figures count as 650 °C the 2 that didn't grow below that, and the 7 that didn't decompose (1 with graphite)."], "members": [{"member": "Ir(C2H4)2(acac)", "note": "As the precursor lands, a ligand already lets go of much of its hold on the metal, so its binding includes that, and its first barriers aren't those of the whole molecule. Whether a search finds such a form is partly chance, and can make similar precursors' binding differ by over 2 eV. The precursor's carbon has no sink in the model's main runs, so any that stays shuts the face, and limits the growth by assumption. A lack of deposition by the precursor alone, or a window's upper end, is therefore no sign that it's stable. In the other limit, if its carbon can also become graphite with no barrier, which may be too easy, the precursor alone first goes on depositing at 175 °C in rev-vdW-DF2. Only bare C atoms and chains become graphite, so any other fragments can jam the face, and delay that by over 100 K. At 250 to 275 and 400 °C in rev-vdW-DF2 the cycles don't settle, but swing, and their mean is given. Such swings need the model's uniform layer, and may not be real.", "rev-vdW-DF2": 0.0, "r²SCAN+rVV10": 0.0, "optB88-vdW": 0.0, "RPBE": 125.0}, {"member": "Ir(C2H4)2Cp", "note": "The precursor's carbon has no sink in the model's main runs, so any that stays shuts the face, and limits the growth by assumption. A lack of deposition by the precursor alone, or a window's upper end, is therefore no sign that it's stable. In the other limit, if its carbon can also become graphite with no barrier, which may be too easy, the precursor alone first goes on depositing at 250 °C in rev-vdW-DF2. Only bare C atoms and chains become graphite, so any other fragments can jam the face, and delay that by over 100 K. At 350 °C in r²SCAN+rVV10 the cycles don't settle, but swing, and their mean is given. Such swings need the model's uniform layer, and may not be real.", "rev-vdW-DF2": 0.0, "r²SCAN+rVV10": 0.0, "optB88-vdW": 0.0, "RPBE": 0.0}, {"member": "Ir(CH2CHCH2)(CO)3", "note": "As the precursor lands, a ligand already lets go of much of its hold on the metal, so its binding includes that, and its first barriers aren't those of the whole molecule. Whether a search finds such a form is partly chance, and can make similar precursors' binding differ by over 2 eV. The precursor's carbon has no sink in the model's main runs, so any that stays shuts the face, and limits the growth by assumption. A lack of deposition by the precursor alone, or a window's upper end, is therefore no sign that it's stable. In the other limit, if its carbon can also become graphite with no barrier, which may be too easy, the precursor alone first goes on depositing at 175 °C in rev-vdW-DF2. Only bare C atoms and chains become graphite, so any other fragments can jam the face, and delay that by over 100 K. At 525 °C in RPBE the cycles don't settle, but swing, and their mean is given. Such swings need the model's uniform layer, and may not be real.", "rev-vdW-DF2": 0.0, "r²SCAN+rVV10": 0.0, "optB88-vdW": 0.0, "RPBE": 0.0}, {"member": "Ir(CH2CHCH2)3", "note": "The precursor's carbon has no sink in the model's main runs, so any that stays shuts the face, and limits the growth by assumption. A lack of deposition by the precursor alone, or a window's upper end, is therefore no sign that it's stable. In the other limit, if its carbon can also become graphite with no barrier, which may be too easy, the precursor alone first goes on depositing at 150 °C in rev-vdW-DF2. Only bare C atoms and chains become graphite, so any other fragments can jam the face, and delay that by over 100 K.", "rev-vdW-DF2": 0.0, "r²SCAN+rVV10": 0.0, "optB88-vdW": 0.0, "RPBE": 0.0}, {"member": "Ir(CH2CHCHCH2)Cp", "note": "The precursor's carbon has no sink in the model's main runs, so any that stays shuts the face, and limits the growth by assumption. A lack of deposition by the precursor alone, or a window's upper end, is therefore no sign that it's stable. In the other limit, if its carbon can also become graphite with no barrier, which may be too easy, the precursor alone first goes on depositing at 225 °C in rev-vdW-DF2. Only bare C atoms and chains become graphite, so any other fragments can jam the face, and delay that by over 100 K. At 300 and 375 °C in rev-vdW-DF2; 350 °C in r²SCAN+rVV10; 300 °C in optB88-vdW the cycles don't settle, but swing, and their mean is given. Such swings need the model's uniform layer, and may not be real.", "rev-vdW-DF2": 0.0, "r²SCAN+rVV10": 0.0, "optB88-vdW": 0.0, "RPBE": 0.0}, {"member": "Ir(EtCp)(chd)", "note": "The precursor's carbon has no sink in the model's main runs, so any that stays shuts the face, and limits the growth by assumption. A lack of deposition by the precursor alone, or a window's upper end, is therefore no sign that it's stable. In the other limit, if its carbon can also become graphite with no barrier, which may be too easy, the precursor alone first goes on depositing at 300 °C in rev-vdW-DF2. Only bare C atoms and chains become graphite, so any other fragments can jam the face, and delay that by over 100 K. At 325 °C in optB88-vdW the cycles don't settle, but swing, and their mean is given. Such swings need the model's uniform layer, and may not be real.", "rev-vdW-DF2": 0.0, "r²SCAN+rVV10": 0.0, "optB88-vdW": 0.0, "RPBE": 0.0}, {"member": "Ir(EtCp)(cod)", "note": "The precursor's carbon has no sink in the model's main runs, so any that stays shuts the face, and limits the growth by assumption. A lack of deposition by the precursor alone, or a window's upper end, is therefore no sign that it's stable. In the other limit, if its carbon can also become graphite with no barrier, which may be too easy, the precursor alone first goes on depositing at 325 °C in rev-vdW-DF2. Only bare C atoms and chains become graphite, so any other fragments can jam the face, and delay that by over 100 K. At 325 °C in optB88-vdW the cycles don't settle, but swing, and their mean is given. Such swings need the model's uniform layer, and may not be real.", "rev-vdW-DF2": 0.0, "r²SCAN+rVV10": 0.0, "optB88-vdW": 0.0, "RPBE": 0.0}, {"member": "Ir(MeCp)(chd)", "note": "As the precursor lands, a ligand already lets go of much of its hold on the metal, so its binding includes that, and its first barriers aren't those of the whole molecule. Whether a search finds such a form is partly chance, and can make similar precursors' binding differ by over 2 eV. The precursor's carbon has no sink in the model's main runs, so any that stays shuts the face, and limits the growth by assumption. A lack of deposition by the precursor alone, or a window's upper end, is therefore no sign that it's stable. In the other limit, if its carbon can also become graphite with no barrier, which may be too easy, the precursor alone first goes on depositing at 325 °C in rev-vdW-DF2. Only bare C atoms and chains become graphite, so any other fragments can jam the face, and delay that by over 100 K. At 175 and 350 °C in optB88-vdW the cycles don't settle, but swing, and their mean is given. Such swings need the model's uniform layer, and may not be real.", "rev-vdW-DF2": 0.0, "r²SCAN+rVV10": 0.0, "optB88-vdW": 0.0, "RPBE": 25.0}, {"member": "Ir(MeCp)(cod)", "note": "The precursor's carbon has no sink in the model's main runs, so any that stays shuts the face, and limits the growth by assumption. A lack of deposition by the precursor alone, or a window's upper end, is therefore no sign that it's stable. In the other limit, if its carbon can also become graphite with no barrier, which may be too easy, the precursor alone first goes on depositing at 325 °C in rev-vdW-DF2. Only bare C atoms and chains become graphite, so any other fragments can jam the face, and delay that by over 100 K. At 350 °C in r²SCAN+rVV10; 325 °C in optB88-vdW the cycles don't settle, but swing, and their mean is given. Such swings need the model's uniform layer, and may not be real.", "rev-vdW-DF2": 0.0, "r²SCAN+rVV10": 0.0, "optB88-vdW": 0.0, "RPBE": 0.0}, {"member": "Ir(acac)(CO)2", "note": "The precursor's carbon has no sink in the model's main runs, so any that stays shuts the face, and limits the growth by assumption. A lack of deposition by the precursor alone, or a window's upper end, is therefore no sign that it's stable. In the other limit, if its carbon can also become graphite with no barrier, which may be too easy, the precursor alone first goes on depositing at 175 °C in rev-vdW-DF2. Only bare C atoms and chains become graphite, so any other fragments can jam the face, and delay that by over 100 K.", "rev-vdW-DF2": 0.0, "r²SCAN+rVV10": 0.0, "optB88-vdW": 0.0, "RPBE": 75.0}, {"member": "Ir(acac)3", "note": "With shared crowding, 50 K. The precursor's carbon has no sink in the model's main runs, so any that stays shuts the face, and limits the growth by assumption. A lack of deposition by the precursor alone, or a window's upper end, is therefore no sign that it's stable. In the other limit, if its carbon can also become graphite with no barrier, which may be too easy, the precursor alone first goes on depositing at 250 °C in rev-vdW-DF2. Only bare C atoms and chains become graphite, so any other fragments can jam the face, and delay that by over 100 K. Near or below the simulated amounts of C*, DFT's layers rebuild the face or react, so their saturation is unsure, and a real face may go on reacting.", "rev-vdW-DF2": 0.0, "r²SCAN+rVV10": 0.0, "optB88-vdW": 0.0, "RPBE": 0.0}, {"member": "Ir(cod)Cp", "note": "The precursor's carbon has no sink in the model's main runs, so any that stays shuts the face, and limits the growth by assumption. A lack of deposition by the precursor alone, or a window's upper end, is therefore no sign that it's stable. In the other limit, if its carbon can also become graphite with no barrier, which may be too easy, the precursor alone first goes on depositing at 300 °C in rev-vdW-DF2. Only bare C atoms and chains become graphite, so any other fragments can jam the face, and delay that by over 100 K. At 375 °C in r²SCAN+rVV10; 325 °C in optB88-vdW the cycles don't settle, but swing, and their mean is given. Such swings need the model's uniform layer, and may not be real.", "rev-vdW-DF2": 0.0, "r²SCAN+rVV10": 0.0, "optB88-vdW": 0.0, "RPBE": 0.0}, {"member": "Ir(hfac)(CO)2", "note": "The precursor's carbon has no sink in the model's main runs, so any that stays shuts the face, and limits the growth by assumption. A lack of deposition by the precursor alone, or a window's upper end, is therefore no sign that it's stable. In the other limit, if its carbon can also become graphite with no barrier, which may be too easy, the precursor alone still stops up to 650 °C in rev-vdW-DF2. Other residues, or fragments that don't reach bare C, can still shut the face, so that is no sign of stability either. At 375 °C in optB88-vdW, where no growth is given, Ir starts to deposit within 200 more cycles, though perhaps not as the pure film. A functional was run so long at one temperature at most, so growth may start late at others too.", "rev-vdW-DF2": 0.0, "r²SCAN+rVV10": 0.0, "optB88-vdW": 0.0, "RPBE": 75.0}, {"member": "IrCp(CO)2", "note": "As the precursor lands, a ligand already lets go of much of its hold on the metal, so its binding includes that, and its first barriers aren't those of the whole molecule. Whether a search finds such a form is partly chance, and can make similar precursors' binding differ by over 2 eV. The precursor's carbon has no sink in the model's main runs, so any that stays shuts the face, and limits the growth by assumption. A lack of deposition by the precursor alone, or a window's upper end, is therefore no sign that it's stable. In the other limit, if its carbon can also become graphite with no barrier, which may be too easy, the precursor alone first goes on depositing at 250 °C in rev-vdW-DF2. Only bare C atoms and chains become graphite, so any other fragments can jam the face, and delay that by over 100 K. At 350 °C in optB88-vdW the cycles don't settle, but swing, and their mean is given. Such swings need the model's uniform layer, and may not be real.", "rev-vdW-DF2": 0.0, "r²SCAN+rVV10": 0.0, "optB88-vdW": 0.0, "RPBE": 0.0}, {"member": "IrF6", "note": "IrF4 leaves as fast as its vapour pressure in the model allows at 75 °C in r²SCAN+rVV10. That rate is an upper bound, and the pressure can be several powers of ten off, so any etching, onset or end of growth there is unsure.", "rev-vdW-DF2": 0.0, "r²SCAN+rVV10": 0.0, "optB88-vdW": 0.0, "RPBE": 0.0}], "agreement": {"margin": 25.0, "all methods but RPBE": {"on_each_member's_sign": {"agree": 0, "disagree": 0, "too_close_to_tell": 15}, "on_each_pair's_order": {"agree": 0, "disagree": 0, "too_close_to_tell": 105}}, "all methods": {"on_each_member's_sign": {"agree": 0, "disagree": 0, "too_close_to_tell": 15}, "on_each_pair's_order": {"agree": 0, "disagree": 0, "too_close_to_tell": 105}}, "r²SCAN+rVV10 against rev-vdW-DF2": {"on_each_member's_sign": {"agree": 0, "disagree": 0, "too_close_to_tell": 15}, "on_each_pair's_order": {"agree": 0, "disagree": 0, "too_close_to_tell": 105}, "mean_difference": 0.0, "mean_absolute_difference_as_percent_of_the_mean_size": null, "mean_absolute_difference_in_changes_between_members_as_percent_of_their_mean_size": null}, "optB88-vdW against rev-vdW-DF2": {"on_each_member's_sign": {"agree": 0, "disagree": 0, "too_close_to_tell": 15}, "on_each_pair's_order": {"agree": 0, "disagree": 0, "too_close_to_tell": 105}, "mean_difference": 0.0, "mean_absolute_difference_as_percent_of_the_mean_size": null, "mean_absolute_difference_in_changes_between_members_as_percent_of_their_mean_size": null}, "RPBE against rev-vdW-DF2": {"on_each_member's_sign": {"agree": 0, "disagree": 0, "too_close_to_tell": 15}, "on_each_pair's_order": {"agree": 0, "disagree": 0, "too_close_to_tell": 105}, "mean_difference": 20.0, "mean_absolute_difference_as_percent_of_the_mean_size": null, "mean_absolute_difference_in_changes_between_members_as_percent_of_their_mean_size": null}}}]}